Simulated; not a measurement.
{"property": "local vibrational modes of a defect", "host": "silicon", "formula": "Si", "defect": "Al on a site of Si paired with an interstitial H", "symbol": "Al_Si–H_i", "charge": "0", "space_group_of_the_host": "Fd-3m", "series": ["Local modes of an interstitial H paired with another defect, in silicon", "Local modes of Al_Si–H_i in silicon, by charge", "Local modes of Al_Si–H_i(0) across hosts"], "method": "Every value is calculated by DFT, and not measured, in the plane-wave PAW program VASP 6.6.1, and is in the meta-GGA r²SCAN unless it's under another method's name. The cell has 216 sites, on the lattice of r²SCAN in our DFT code, with one mean-value k-point, a cutoff of 500 eV and the PAW files Al, H_GW and Si. Each run began with a rough one in PBEsol. The form and spin that it starts from were the lowest at this charge in HSE06, in a search of many sites, shapes and spins in our DFT code, on an earlier build, in which this charge is stable for some Fermi levels. That leaves out states whose carrier spreads into the host's bands. Such a search misses a lower form in about 4% of cases. r²SCAN relaxed that start, and moved each light atom (H#2 and Al#1) by ±0.02 Å along three axes. The other force constants began as the perfect supercell's in r²SCAN, with guessed springs for new bonds. Those that a local mode needs were then calculated, by further moves along it, until at least 95% of it lay along calculated moves. That analysis is by our own code. To compare methods, r²SCAN, the screened hybrid HSE06 and the GGAs PBEsol and RPBE were each set to relax the defect in a cell of 64 sites with one k-point, and to move it there along the highest of those modes, up to three (only the highest of a degenerate set), allowing for a small change in their shape. All keep that one lattice. Each method's own would change its values. A stretch's anharmonic levels solve Schrödinger's equation on r²SCAN's curve along that mode alone. That leaves out its coupling to bends, rotation and the neighbours' own motion, which matters most for H between two atoms or in a strong hydrogen bond. There is no dispersion term, spin–orbit coupling, temperature or zero-point expansion of the lattice.", "lab_check": "For modes of H, r²SCAN passed a check against 43 measured lines, mostly stretches, in Si, Ge, III–V and II–VI compounds and oxides. Taking the anharmonic fundamental where one is given, it was 3.3% off on average and 12% at worst, and its changes between defects in one host were 15% off, with the right sign in all 61 that were over 3%. Ten of those stretches have only a harmonic value, which was 5% too high on average. With the same anharmonic shifts, HSE06 was about 4% off (mostly too high), PBEsol 6% (mostly too low) and RPBE 3%. For modes of heavier atoms, r²SCAN passed a check against 45 measured lines in semiconductors, with none in an oxide. It found no mode for one. Its harmonic values of the rest were 2.0% off on average and 9% at worst, and its changes between defects in one host were 8% off, with the right sign in 269 of the 270 that were over 3%. HSE06 was about 2% off, and PBEsol and RPBE 3 to 4% too low. Over both H and heavier atoms, 45 isotope shifts were 4.6% off. Most of the measured lines were read in abstracts, reviews and tables, and no mode in a gap of the host's bands was among them.", "known_error": "In four defects in silicon, a 2×2×2 k-mesh changed the local modes in this cell by at most 1.3%. But it changed the two of H beside Pt by 6% and 25%, and H beside Ag didn't converge on it, so a defect with a deep level and a soft bond can be much further off. Harder PAW files at 950 eV changed 115 defects' modes by 0.5% on average and 7% at most. Moving every atom changed three defects' by at most 0.2%. A mode near a band's edge can count as local in one cell and not in another, and one can be missed if it's weakly localised, above all in a gap, or if it lies mostly on a displaced neighbour. Under 1,000 cm⁻¹ HSE06's values, which come from its forces, are now and then rough. ", "definitions": "A local mode here lies outside the perfect crystal's phonon bands (over 1% above their top, or in a gap and 2.5% clear of them), and has at least 30% of its kinetic energy on the light atoms and their neighbours. The defect's other atoms may have modes of their own, which are given apart, and only where they were calculated and lie over 2% above the bands. The point group is that of the atoms within about 3 Å of the defect, to 0.05 Å. Modes that it makes degenerate are given as one, at their mean, since the cell's shape and its k-points can split them, and can lower the point group too. Wavenumbers are harmonic unless they're called anharmonic, and are for each element's commonest isotope. Whether a mode shows in infrared absorption or Raman scattering isn't calculated. A light atom's force constants and own wavenumbers are with every other atom held, along its three principal axes, and aren't lines of a spectrum. Its quartiles are those of the wavenumbers among which its kinetic energy along that axis is shared once all atoms move. Inside the host's bands these are rough, since they rest mostly on the perfect crystal's force constants, and are no sharp lines. A small v is a vacancy.", "structure_in_r²SCAN": {"shape": "One Al lies 0.38 Å from a 4-fold site of Si, with 1 H at 1.70 Å and 4 Si at 2.38 to 3.07 Å. One H lies between the sites, with 1 Si at 1.51 Å and 1 Al at 1.70 Å. Those two atoms are 1.70 Å apart.", "point_group": "Cs", "atoms_Å": {"Al#1": "0.000 0.000 0.000", "H#2": "0.727 -1.345 -0.732", "Si#3": "1.747 -1.819 -1.746", "Si#4": "1.659 1.192 1.226", "Si#5": "-1.226 1.193 -1.659", "Si#6": "-1.238 -1.649 1.238"}, "largest_force_left_eV/Å": 0.007}, "electrons_in_r²SCAN": {"net_spin_μB": 0, "least_gap_within_one_spin_at_the_k_point_eV": 1.1, "energies_of_other_net_spins_above_it_unrelaxed_with_64_sites_and_one_k_point_eV": {"2 μB": 1.26}}, "top_of_the_host's_phonon_bands_in_r²SCAN": "519 cm⁻¹, from the force constants of a perfect cell of 216 sites.", "local_modes": [{"r²SCAN_wavenumber_cm⁻¹": 2242, "degeneracy": 1, "lies": "332% above the host's phonon bands", "motion": "It mainly stretches Si#3–H#2.", "shares_of_its_kinetic_energy": {"H#2": 0.98}, "moves_for_a_longest_of_1": {"H#2": "-0.60 0.52 0.60"}, "changes_of_bonds_with_those_moves": {"H#2–Si#3": 1.0, "Al#1–H#2": -0.94}, "direction_of_H#2's_move": "4° from a ⟨111⟩ direction", "isotopes_in_r²SCAN": [{"change": "D in place of H at H#2", "wavenumber_cm⁻¹": 1601, "shift_cm⁻¹": -641.8, "ratio_of_H's_to_D's": 1.401}], "anharmonic_in_r²SCAN": {"fundamental_cm⁻¹": "not given, as the stretch pulls on the neighbours too hard for one coordinate to describe it, which makes its harmonic value rough too", "change_in_Si#3–H#2_in_Å_and_energy_in_eV": ["-0.307 1.258", "-0.154 0.259", "0.000 0.000", "0.154 0.209", "0.307 0.822", "0.461 1.944"]}, "by_method_with_64_sites_and_one_k_point_cm⁻¹": {"r²SCAN": 2178, "HSE06": 2183, "PBEsol": 1911, "RPBE": 2038}, "methods'_range_as_%_of_their_mean": 13.1}, {"r²SCAN_wavenumber_cm⁻¹": 762, "degeneracy": 1, "lies": "47% above the host's phonon bands", "shares_of_its_kinetic_energy": {"H#2": 0.82, "Si#3": 0.1, "Al#1": 0.07}, "moves_for_a_longest_of_1": {"Al#1": "-0.03 0.04 0.03", "H#2": "-0.36 -0.87 0.35", "Si#3": "0.05 -0.01 -0.05"}, "changes_of_bonds_with_those_moves": {"H#2–Si#3": 0.27, "Al#1–H#2": 0.44}, "direction_of_H#2's_move": "25° from a ⟨111⟩ direction", "isotopes_in_r²SCAN": [{"change": "D in place of H at H#2", "wavenumber_cm⁻¹": 591, "shift_cm⁻¹": -171.1, "ratio_of_H's_to_D's": 1.29}, {"change": "³⁰Si in place of ²⁸Si at Si#3", "wavenumber_cm⁻¹": 760, "shift_cm⁻¹": -2.5}], "note": "In a cell of 64 sites with one k-point it changed its shape, or by over 6%, so its value is less sure, and the methods aren't compared on it."}], "light_atoms_in_r²SCAN": [{"atom": "H#2", "neighbours_Å": {"Si#3": 1.515, "Al#1": 1.695}, "angle_between_them_°": 146, "principal_axes": [{"axis": "-0.60 0.53 0.60", "force_constant_eV/Å²": 18.3, "own_wavenumber_cm⁻¹": 2222, "quartiles_cm⁻¹": [2240, 2240, 2240]}, {"axis": "-0.38 -0.85 0.36", "force_constant_eV/Å²": 1.81, "own_wavenumber_cm⁻¹": 699, "quartiles_cm⁻¹": [760, 760, 760]}, {"axis": "0.70 -0.01 0.71", "force_constant_eV/Å²": 0.44, "own_wavenumber_cm⁻¹": 343, "quartiles_cm⁻¹": [290, 350, 390]}], "harmonic_zero_point_energy_saved_by_D_meV": 58}, {"atom": "Al#1", "neighbours_Å": {"H#2": 1.695, "Si#4": 2.382, "Si#5": 2.383, "Si#6": 2.405}, "principal_axes": [{"axis": "0.72 0.05 0.70", "force_constant_eV/Å²": 13.9, "own_wavenumber_cm⁻¹": 375, "quartiles_cm⁻¹": [150, 370, 510]}, {"axis": "-0.19 -0.95 0.26", "force_constant_eV/Å²": 13.7, "own_wavenumber_cm⁻¹": 371, "quartiles_cm⁻¹": [150, 340, 480]}, {"axis": "-0.67 0.32 0.67", "force_constant_eV/Å²": 7.48, "own_wavenumber_cm⁻¹": 274, "quartiles_cm⁻¹": [130, 170, 230]}]}], "bonds_by_method_with_64_sites_and_one_k_point_Å": {"H#2–Si#3": {"r²SCAN": 1.524, "HSE06": 1.523, "PBEsol": 1.569, "RPBE": 1.545}, "Al#1–H#2": {"r²SCAN": 1.689, "HSE06": 1.699, "PBEsol": 1.715, "RPBE": 1.707}}, "host_crystal": {"primitive_cell_Å": ["0.0000 2.7221 -2.7221", "-2.7221 -2.7221 0.0000", "0.0000 2.7221 2.7221"], "supercell_matrices": {"216 sites": [[-3, -6, -3], [-3, 0, 3], [-3, 0, -3]], "64 sites": [[-2, -4, -2], [-2, 0, 2], [-2, 0, -2]]}}, "run_times": ["r²SCAN relaxation, force constants and local modes, in VASP, in the main cell (217 atoms): 6,301 s on 32 vCPUs (AMD EPYC).", "r²SCAN relaxation and displacements, in VASP, in the small cell (65 atoms): 365 s on 16 vCPUs (AMD EPYC).", "HSE06 relaxation and displacements, in VASP, in the small cell (65 atoms): 543 s on 16 vCPUs (AMD EPYC).", "PBEsol relaxation and displacements, in VASP, in the small cell (65 atoms): 91 s on 16 vCPUs (Intel Xeon).", "RPBE relaxation and displacements, in VASP, in the small cell (65 atoms): 169 s on 16 vCPUs (AMD EPYC).", "r²SCAN single point at another spin, in VASP, in the small cell (65 atoms): 53 s on 16 vCPUs (AMD EPYC)."]}